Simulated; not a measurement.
{"material": "I4/mcm W₅Si₃(110) on P2₁/c PrCuS₂(001)", "family": "metals on semiconductors and insulators", "design": {"substrate": "PrCuS2", "film": "W5Si3", "fit": 1}, "method": "One abrupt interface between two stoichiometric slabs in vacuum, at 0 K, with the film strained to the substrate. Indices are on the axes of each space group's standard setting. Each crystal was relaxed beforehand in r²SCAN+rVV10 in VASP. The learned potential PET-MAD ranked its faces and endings, and with D3 chose the arrangement, and but for magnetic metals and some other magnets set the film's thinning and inner displacements and each slab's far face, which DFT holds as they are. r²SCAN+rVV10 in our DFT code (PAW, 480 eV, dipole correction) relaxed up to 6 Å on each side of the interface, and the same atoms of each slab alone, for up to three pairs of endings. The values are those of the pair with the highest work of separation less the cost of its two cuts, which is the potential's less what the bare slabs gain in DFT. Band edges are those of the unstrained bulk crystals in HSE06, plus any spin–orbit shift from r²SCAN in VASP, lined up by the atoms' potentials in each slab's middle, and followed to the interface along any field there.", "check_against_measurements": {"summary": "The barriers were compared with published measurements on 249 pairs, whatever face was measured and with a pair's two barriers related by its measured gap, and were 0.45 eV off for electrons and 0.53 for holes (root mean square), with the largest misses on wide gaps. Their differences between two substrates under one metal beat predicting none, though for electrons only narrowly without the gaps of over 5 eV, but those between two metals on one substrate didn't: they were 0.44 eV off against 0.38, though 70% of those measured at 0.2 eV or more had the right sign. The works were compared with those of 62 pairs, mostly from liquid drops on ceramics or glass and then raised by 28% (the median by which the solid metals' calculated surface energies exceed their liquids' measured surface tensions), and were 0.76 J/m² too high on average, most of all on nitrides, SiC and diamond, and their differences were worse than predicting none (1.04 against 0.54 J/m²). The dipole is unchecked. Where two metals' barriers were calculated to differ by 0.65 eV or more, the measured difference was typically a third of that, so a ranking of metals is the calculation's, and may not hold in real contacts. The 25 electron barriers that were calculated at 0.6 eV or less, with 1.5 eV or more for holes, were 0.5 eV too low on average. About a fifth of the library was added after this comparison: most of its magnets, ordered alloys and semimetals, every crystal of over 24 atoms, and those with Pr, Nd or a noble gas. Eleven electron barriers with those metals, seven of them Cr's, were then 0.77 eV off, or 0.43 without Cr on BN, which was 2.2 eV too low. Three more were stopped unfinished.", "properties": {"electron barrier": {"bar": "missed, with an error in a change of substrate of 0.63 eV, against a bar of 0.40 and 1.31 for predicting no change", "least_change_taken_as_resolved": "0.65 eV"}, "hole barrier": {"bar": "missed, with an error in a change of substrate of 0.80 eV, against a bar of 0.40 and 1.71 for predicting no change", "least_change_taken_as_resolved": "0.8 eV"}}, "failed": {"a barrier's change between two metals on one substrate": "an error of 0.44 eV, against a bar of 0.40 and 0.38 for predicting no change", "work of separation": "an error in a change of 1.04 J/m², against a bar of 0.45 and 0.54 for predicting no change"}}, "known_limit": "Against measurements of liquid metals on crystals with a gap, this method's works of separation did worse than predicting no change. They are those of ideal, clean faces, and can be many times the measured ones, above all on diamond, SiC and nitrides.", "warnings": ["The 4f electrons of Pr are held in the core, as for a trivalent atom, by pslibrary's PAW files with an added f projector that was set by agreement with VASP.", "In real PrCuS₂, 4f levels can lie inside this gap, which may then be narrower, and neither code has them.", "Nothing tests how far the two crystals would react in time, or whether this interface could be grown. Other faces, endings or oxygen contents can give very different values."], "caution": "Some of these results are doubtful; see the notes after them.", "substrate": {"formula": "PrCuS2", "space_group": "P2_1/c", "lattice_lengths_A": [6.531, 7.22, 6.86], "face": "(001)", "cells_in_the_ending": 1, "outer_planes_before_relaxing": "S, Cu at 0.4 Å, PrS at 1.4 Å, PrS at 2.0 Å (the cut goes through a plane of S₂, and leaves it partly filled, with S)", "on_the_relaxed_bare_face": "each element's outermost atom lies at a depth of 0.0 Å for S, 1.3 Å for Pr and 1.4 Å for Cu", "hse06_gap_eV": 2.06, "r2scan_rvv10_gap_without_spin_orbit_coupling_eV": 1.37, "spin_orbit_coupling_included": true, "bare_ionisation_energy_eV": 5.7, "bare_electron_affinity_eV": 3.64}, "film": {"formula": "W5Si3", "space_group": "I4/mcm", "lattice_lengths_A": [9.595, 9.595, 4.925], "face": "(110)", "cells_in_the_ending": 1, "outer_planes_before_relaxing": "W₂Si, W₂ at 1.0 Å, W₂Si₂ at 2.4 Å", "on_the_relaxed_bare_face": "each element's outermost atom lies at a depth of 0.0 Å for Si and 0.3 Å for W", "note": "The lattice lengths are the unstrained crystal's, and the bare levels the strained film's.", "bare_work_function_eV": 4.71}, "fit": "3 cells of W₅Si₃(110) on 2 of PrCuS₂(001), with [1-1-3] along [110], in 94.3 Å² and 208 atoms; the film is strained by −2.3% and −3.7% in the plane and +2.8% along its normal", "values": {"electron_barrier_eV": 0.68, "hole_barrier_eV": 1.38, "work_of_separation_J_per_m2": 1.96, "shortest_distance_across_A": 2.43, "interface_dipole_eV": 0.39}, "standard_errors": {}, "definitions": {"electron_barrier_eV": "The substrate's conduction edge less the Fermi level.", "hole_barrier_eV": "The Fermi level less the substrate's valence edge.", "work_of_separation_J_per_m2": "The energy to part the interface into two relaxed slabs, with the film still strained.", "shortest_distance_across_A": "The shortest distance between an atom of the substrate and one of the film.", "interface_dipole_eV": "How far joining raises the film's levels against the substrate's, from where a common vacuum level puts them."}, "search": ["the learned potential PET-MAD, with D3's dispersion, relaxed 48 placings of 3 pairs of endings, and has a work of separation of 2.09 J/m² for this one", "PrCuS₂ ends, before relaxing and in one cell of its face, in S, Cu at 0.4 Å, PrS at 1.4 Å, PrS at 2.0 Å (the cut goes through a plane of S₂, and leaves it partly filled, with S)", "W₅Si₃ ends, before relaxing and in one cell of its face, in W₂Si, W₂ at 1.0 Å, W₂Si₂ at 2.4 Å", "the potential has no spin, and was given La in place of Pr"], "other_endings": ["in the same DFT with W₅Si₃ ending in Si, W₂Si at 1.0 Å, W₂ at 2.0 Å (the cut goes through a plane of Si₂, and leaves it partly filled, with Si), which ranks 0.21 J/m² behind: electron barrier 0.74 eV, hole barrier 1.32 eV, dipole +0.65 eV and work of separation 1.80 J/m², with a bare work function of 5.03 eV for W₅Si₃ and Si–S nearest across (its joined cell's furthest atom, of Cu, moved 2.36 Å; less sure, for a rearranged joined cell and the start of a reaction or of mixing)", "in the same DFT with W₅Si₃ ending in Si₂, W₂Si at 1.0 Å, W₂ at 2.0 Å, which ranks 0.69 J/m² behind: electron barrier 0.81 eV, hole barrier 1.25 eV, dipole +0.32 eV and work of separation 1.34 J/m², with a bare work function of 4.77 eV for W₅Si₃ and Si–Cu nearest across (its joined cell's furthest atom, of Cu, moved 1.75 Å; less sure, for a rearranged joined cell)"], "bonding": "shortest distance across 2.43 Å (W–S, the film's atom first); contacts within 1.17 times their covalent radii and 0.7 Å of both atoms' shortest: W–S 10.6 per nm² at 2.43–2.63 Å, W–Cu 5.3 per nm² at 2.67–3.14 Å, Si–Pr 1.1 per nm² at 2.98 Å, W–Pr 2.1 per nm² at 3.31–3.64 Å", "structure": {"cell_A": [[6.531, 7.22, 0.0], [-6.531, 7.22, 0.0], [0.0, 0.0, 51.2]], "symbols": "S Cu Pr S S Pr Cu S S Cu Pr S S Pr Cu S S Cu Pr S S Pr Cu S S Cu Pr S S Pr Cu S S Cu Pr S S Pr Cu S S Cu Pr S S Pr Cu S S Cu Pr S S Pr Cu S S Cu Pr S S Pr Cu S S Cu Pr S S Pr Cu S S Cu Pr S S Pr Cu S S Cu Pr S S Pr Cu S S Cu Pr S S Pr Cu S S Cu Pr S S Pr Cu S S Cu Pr S S Pr Cu S Si Si W W Si W W W W Si Si W W Si W W Si Si W W Si W W W W Si Si W W Si W W Si Si W W Si W W W W Si Si W W Si W W Si Si W W Si W W W W Si Si W W Si W W Si Si W W Si W W W W Si Si W W Si W W Si Si W W Si W W W W Si Si W W Si W W", "substrate_atoms": 112, "positions_from_the_learned_potential_A": [[2.63, 5.13, 6.65], [0.99, 4.7, 8.19], [-4.6, 7.47, 7.99], [-0.67, 13.67, 8.26], [0.26, 2.62, 8.43], [-2.19, 11.34, 8.63], [-0.88, 8.35, 9.74], [-3.1, 8.9, 9.9], [2.26, 5.59, 10.09], [0.0, 6.05, 10.47], [1.39, 3.19, 11.39], [-1.22, 11.66, 11.62], [-0.12, 8.05, 11.97], [3.81, 6.86, 12.12], [-1.35, 9.69, 13.08], [-3.58, 9.2, 13.47], [1.79, 5.24, 13.48], [-0.44, 11.97, 13.87], [-5.59, 7.6, 14.82], [4.85, 6.39, 15.0], [-0.58, 10.0, 15.34], [3.33, 3.99, 15.53], [-1.82, 8.36, 16.48], [-4.06, 8.85, 16.87], [1.32, 5.59, 16.88], [-0.92, 13.3, 17.27], [0.46, 3.23, 18.22], [-2.16, 11.66, 18.4], [-1.06, 8.05, 18.74], [2.86, 6.84, 18.93], [-2.3, 9.69, 19.88], [-4.53, 9.2, 20.26], [0.84, 5.24, 20.28], [-1.39, 11.97, 20.66], [-0.01, 7.6, 21.61], [3.9, 6.39, 21.8], [-1.53, 10.0, 22.14], [2.38, 3.99, 22.32], [-2.77, 8.36, 23.27], [-5.0, 8.85, 23.66], [0.37, 5.59, 23.67], [4.67, 6.08, 24.06], [-0.48, 10.47, 25.11], [3.42, 4.47, 25.17], [-1.96, 8.03, 25.48], [1.9, 6.86, 25.72], [-3.32, 9.66, 26.48], [1.0, 1.88, 27.18], [-0.16, 12.59, 27.21], [4.13, 4.82, 27.38], [-0.92, 7.63, 28.5], [2.91, 6.39, 28.58], [-2.36, 10.07, 28.59], [1.42, 3.99, 29.1], [-3.92, 8.38, 28.79], [1.44, 1.6, 30.74], [-3.9, 5.13, 6.65], [0.99, 11.92, 8.19], [1.93, 7.47, 7.99], [-0.67, 6.45, 8.26], [0.26, 9.84, 8.43], [-2.19, 4.12, 8.63], [-0.88, 1.13, 9.74], [3.43, 8.9, 9.9], [-4.27, 5.59, 10.09], [0.0, 13.27, 10.47], [1.39, 10.42, 11.39], [-1.22, 4.44, 11.62], [-0.12, 0.83, 11.97], [-2.72, 6.86, 12.12], [-1.35, 2.47, 13.08], [2.95, 9.2, 13.47], [1.79, 12.46, 13.48], [-0.44, 4.75, 13.87], [0.94, 7.6, 14.82], [-1.68, 6.39, 15.0], [-0.58, 2.78, 15.34], [-3.2, 3.99, 15.53], [4.71, 8.36, 16.48], [2.48, 8.85, 16.87], [1.32, 12.81, 16.88], [-0.92, 6.08, 17.27], [0.46, 10.45, 18.22], [-2.16, 4.44, 18.4], [5.47, 8.05, 18.74], [-3.67, 6.84, 18.93], [4.23, 9.69, 19.88], [2.0, 9.2, 20.26], [0.84, 12.46, 20.28], [-1.39, 4.75, 20.66], [-0.01, 0.38, 21.61], [-2.63, 6.39, 21.8], [-1.53, 2.78, 22.14], [2.38, 11.21, 22.32], [3.76, 8.36, 23.27], [1.53, 8.85, 23.66], [0.37, 12.81, 23.67], [-1.86, 6.08, 24.06], [-0.47, 3.22, 25.03], [-3.05, 4.45, 25.23], [4.54, 8.05, 25.58], [-4.62, 6.82, 25.72], [3.15, 9.7, 26.33], [1.14, 9.26, 27.22], [-0.08, 5.29, 27.12], [-2.2, 4.56, 27.49], [5.46, 7.6, 28.7], [-3.43, 6.25, 28.46], [-1.9, 3.07, 29.44], [1.41, 11.36, 29.22], [1.58, 6.55, 30.44], [1.49, 8.9, 30.7], [1.5, 11.29, 44.54], [1.51, 8.88, 44.55], [6.09, 7.67, 43.38], [3.44, 7.68, 43.37], [-1.76, 2.86, 43.48], [2.49, 10.08, 42.41], [0.51, 2.86, 42.42], [4.76, 6.47, 40.98], [4.77, 8.88, 40.98], [-6.07, 7.67, 41.0], [2.54, 7.68, 41.0], [0.55, 2.86, 39.59], [2.45, 10.08, 39.59], [-1.76, 2.86, 38.66], [3.46, 7.68, 38.56], [6.07, 7.68, 38.56], [1.5, 8.88, 37.52], [1.5, 11.29, 37.52], [-0.46, 2.86, 36.48], [3.46, 10.08, 36.49], [4.77, 7.7, 36.39], [2.45, 7.68, 35.45], [-5.98, 7.68, 35.45], [4.78, 8.88, 34.02], [4.76, 6.48, 34.09], [0.47, 2.87, 34.04], [2.54, 10.09, 34.07], [-6.0, 7.64, 32.64], [2.49, 7.71, 32.69], [4.76, 7.55, 31.66], [3.46, 10.12, 31.69], [-0.5, 2.9, 31.67], [1.5, 6.47, 44.54], [1.51, 4.07, 44.55], [-0.44, 10.08, 43.38], [-3.09, 10.08, 43.37], [-1.76, 12.49, 43.48], [2.49, 5.27, 42.41], [0.51, 12.49, 42.42], [-1.77, 8.88, 40.98], [-1.76, 11.29, 40.98], [0.46, 10.08, 41.0], [2.54, 2.86, 41.0], [0.55, 12.49, 39.59], [2.45, 5.27, 39.59], [4.77, 5.27, 38.66], [-3.07, 10.08, 38.56], [-0.46, 10.08, 38.56], [1.5, 4.07, 37.52], [1.5, 6.47, 37.52], [-0.46, 12.49, 36.51], [3.46, 5.27, 36.49], [-1.77, 10.08, 36.4], [2.46, 2.86, 35.45], [0.54, 10.08, 35.46], [-1.78, 11.28, 34.09], [-1.77, 8.89, 34.06], [0.47, 12.49, 34.12], [2.52, 5.28, 34.07], [0.53, 10.12, 32.62], [2.5, 2.9, 32.6], [-1.75, 10.11, 31.54], [3.47, 5.24, 31.77], [-0.45, 12.47, 31.82], [-5.03, 8.88, 44.54], [-5.02, 6.47, 44.55], [-0.44, 5.27, 43.38], [-3.09, 5.27, 43.37], [-1.76, 7.68, 43.48], [-4.04, 7.68, 42.41], [0.51, 7.67, 42.42], [-1.77, 4.06, 40.98], [-1.76, 6.48, 40.98], [0.46, 5.27, 41.0], [-3.99, 5.27, 41.0], [0.55, 7.68, 39.59], [-4.08, 7.68, 39.59], [-1.76, 7.68, 38.66], [-3.07, 5.27, 38.56], [-0.46, 5.27, 38.56], [-5.03, 6.47, 37.52], [1.5, 1.66, 37.52], [-0.46, 7.68, 36.5], [-3.07, 7.68, 36.49], [-1.76, 5.26, 36.41], [-4.06, 5.27, 35.46], [0.54, 5.27, 35.44], [-1.76, 6.47, 34.1], [-1.76, 4.07, 34.07], [0.45, 7.67, 34.07], [-3.98, 7.67, 34.04], [0.56, 5.22, 32.53], [-4.09, 5.24, 32.62], [-1.78, 5.35, 31.64], [-3.05, 7.65, 31.71], [-0.48, 7.66, 31.74]], "relaxed_positions_A": [[2.63, 5.13, 6.65], [0.99, 4.7, 8.19], [-4.6, 7.47, 7.99], [-0.67, 13.67, 8.26], [0.26, 2.62, 8.43], [-2.19, 11.34, 8.63], [-0.88, 8.35, 9.74], [-3.1, 8.9, 9.9], [2.26, 5.59, 10.09], [0.0, 6.05, 10.47], [1.39, 3.19, 11.39], [-1.22, 11.66, 11.62], [-0.12, 8.05, 11.97], [3.81, 6.86, 12.12], [-1.35, 9.69, 13.08], [-3.58, 9.2, 13.47], [1.79, 5.24, 13.48], [-0.44, 11.97, 13.87], [-5.59, 7.6, 14.82], [4.85, 6.39, 15.0], [-0.58, 10.0, 15.34], [3.33, 3.99, 15.53], [-1.82, 8.36, 16.48], [-4.06, 8.85, 16.87], [1.32, 5.59, 16.88], [-0.92, 13.3, 17.27], [0.46, 3.23, 18.22], [-2.16, 11.66, 18.4], [-1.06, 8.05, 18.74], [2.86, 6.84, 18.93], [-2.3, 9.69, 19.88], [-4.53, 9.2, 20.26], [0.84, 5.24, 20.28], [-1.39, 11.97, 20.66], [-0.01, 7.6, 21.61], [3.9, 6.39, 21.8], [-1.53, 10.0, 22.14], [2.38, 3.99, 22.32], [-2.77, 8.36, 23.27], [-5.0, 8.85, 23.66], [0.37, 5.59, 23.67], [4.67, 6.08, 24.06], [-0.47, 10.46, 25.08], [3.42, 4.44, 25.13], [-1.97, 8.03, 25.47], [1.92, 6.84, 25.72], [-3.29, 9.67, 26.51], [1.0, 1.88, 27.18], [-0.14, 12.55, 27.15], [4.15, 4.79, 27.36], [-0.95, 7.59, 28.42], [2.98, 6.41, 28.49], [-2.32, 10.07, 28.61], [1.53, 4.01, 29.12], [-3.87, 8.37, 28.76], [1.47, 1.6, 30.65], [-3.9, 5.13, 6.65], [0.99, 11.92, 8.19], [1.93, 7.47, 7.99], [-0.67, 6.45, 8.26], [0.26, 9.84, 8.43], [-2.19, 4.12, 8.63], [-0.88, 1.13, 9.74], [3.43, 8.9, 9.9], [-4.27, 5.59, 10.09], [0.0, 13.27, 10.47], [1.39, 10.42, 11.39], [-1.22, 4.44, 11.62], [-0.12, 0.83, 11.97], [-2.72, 6.86, 12.12], [-1.35, 2.47, 13.08], [2.95, 9.2, 13.47], [1.79, 12.46, 13.48], [-0.44, 4.75, 13.87], [0.94, 7.6, 14.82], [-1.68, 6.39, 15.0], [-0.58, 2.78, 15.34], [-3.2, 3.99, 15.53], [4.71, 8.36, 16.48], [2.48, 8.85, 16.87], [1.32, 12.81, 16.88], [-0.92, 6.08, 17.27], [0.46, 10.45, 18.22], [-2.16, 4.44, 18.4], [5.47, 8.05, 18.74], [-3.67, 6.84, 18.93], [4.23, 9.69, 19.88], [2.0, 9.2, 20.26], [0.84, 12.46, 20.28], [-1.39, 4.75, 20.66], [-0.01, 0.38, 21.61], [-2.63, 6.39, 21.8], [-1.53, 2.78, 22.14], [2.38, 11.21, 22.32], [3.76, 8.36, 23.27], [1.53, 8.85, 23.66], [0.37, 12.81, 23.67], [-1.86, 6.08, 24.06], [-0.47, 3.22, 25.02], [-3.06, 4.47, 25.2], [4.55, 8.04, 25.53], [-4.64, 6.83, 25.71], [3.13, 9.72, 26.21], [1.13, 9.23, 27.16], [-0.05, 5.23, 27.12], [-2.14, 4.48, 27.67], [5.58, 7.47, 28.77], [-3.46, 6.22, 28.38], [-1.93, 2.92, 29.38], [1.41, 11.34, 29.18], [1.62, 6.6, 30.36], [1.47, 8.89, 30.61], [1.49, 11.29, 44.49], [1.5, 8.88, 44.49], [6.09, 7.67, 43.32], [3.44, 7.68, 43.32], [-1.77, 2.86, 43.43], [2.48, 10.08, 42.36], [0.51, 2.86, 42.36], [4.76, 6.47, 40.92], [4.76, 8.88, 40.92], [-6.08, 7.67, 40.94], [2.54, 7.68, 40.94], [0.54, 2.86, 39.53], [2.44, 10.08, 39.53], [-1.77, 2.86, 38.61], [3.45, 7.68, 38.51], [6.07, 7.68, 38.5], [1.49, 8.88, 37.47], [1.5, 11.29, 37.46], [-0.47, 2.86, 36.42], [3.46, 10.08, 36.42], [4.76, 7.7, 36.32], [2.45, 7.68, 35.4], [-5.99, 7.68, 35.39], [4.77, 8.89, 33.95], [4.76, 6.49, 34.01], [0.45, 2.9, 33.97], [2.54, 10.12, 34.01], [-5.99, 7.68, 32.57], [2.46, 7.74, 32.62], [4.75, 7.55, 31.64], [3.45, 10.09, 31.63], [-0.49, 2.86, 31.58], [1.49, 6.47, 44.49], [1.5, 4.07, 44.49], [-0.44, 10.08, 43.32], [-3.09, 10.08, 43.32], [-1.77, 12.49, 43.43], [2.48, 5.27, 42.36], [0.51, 12.49, 42.36], [-1.77, 8.88, 40.92], [-1.77, 11.29, 40.92], [0.45, 10.08, 40.94], [2.54, 2.87, 40.94], [0.54, 12.49, 39.53], [2.44, 5.27, 39.53], [4.76, 5.27, 38.61], [-3.08, 10.08, 38.51], [-0.47, 10.08, 38.5], [1.49, 4.07, 37.47], [1.5, 6.47, 37.46], [-0.47, 12.49, 36.44], [3.45, 5.27, 36.42], [-1.78, 10.08, 36.33], [2.45, 2.86, 35.37], [0.53, 10.09, 35.39], [-1.79, 11.28, 34.0], [-1.78, 8.89, 33.98], [0.44, 12.48, 34.05], [2.51, 5.29, 34.01], [0.52, 10.08, 32.54], [2.48, 2.88, 32.51], [-1.76, 10.17, 31.47], [3.48, 5.26, 31.73], [-0.37, 12.5, 31.72], [-5.04, 8.88, 44.49], [-5.03, 6.47, 44.49], [-0.44, 5.27, 43.32], [-3.09, 5.27, 43.32], [-1.77, 7.68, 43.43], [-4.05, 7.68, 42.36], [0.51, 7.67, 42.36], [-1.77, 4.06, 40.92], [-1.77, 6.48, 40.92], [0.45, 5.27, 40.94], [-4.0, 5.27, 40.94], [0.54, 7.68, 39.53], [-4.09, 7.68, 39.53], [-1.77, 7.68, 38.61], [-3.08, 5.27, 38.51], [-0.47, 5.27, 38.5], [-5.04, 6.47, 37.47], [1.5, 1.66, 37.46], [-0.47, 7.69, 36.44], [-3.08, 7.68, 36.43], [-1.77, 5.25, 36.34], [-4.06, 5.27, 35.37], [0.52, 5.27, 35.36], [-1.76, 6.46, 34.03], [-1.77, 4.08, 33.99], [0.44, 7.66, 34.02], [-3.99, 7.65, 34.01], [0.59, 5.24, 32.41], [-4.15, 5.25, 32.51], [-1.8, 5.33, 31.62], [-3.03, 7.67, 31.7], [-0.49, 7.64, 31.69]], "largest_force_eV_per_A": 0.045}, "notes_on_the_results": {"warnings": ["PrCuS₂'s bare levels, and so the dipole, are those of its partly filled plane, and may be far from a real surface's. So may the line-up, where the crystals hardly bond.", "The joined cell has rearranged, moving an atom of Cu in PrCuS₂ by 2.1 Å, and another search could end elsewhere.", "The crystals have begun to react or mix, and the values include that. These atoms have lost at least half of their shortest bonds to their own crystal, and are bonded to the other: 1 S of PrCuS₂ (from Cu to W)."]}, "run_times": ["structure search with the learned potential PET-MAD and D3 (208 atoms): 384 s on 16 vCPUs (Intel Xeon).", "r²SCAN+rVV10 potentials and edges of a bulk crystal in our DFT code (16 atoms): 13 s on 16 vCPUs (AMD EPYC).", "HSE06 band edges of a bulk crystal in our DFT code (16 atoms): 38 s on 16 vCPUs (Intel Xeon).", "r²SCAN+rVV10 relaxation of a slab in our DFT code, 7 runs (96 to 208 atoms): 149 to 2,182 s each on 16 vCPUs (Intel Xeon).", "r²SCAN+rVV10 single point of a slab in our DFT code, 3 runs (208 atoms): 466 to 879 s each on 60 vCPUs (AMD EPYC, Intel Xeon).", "r²SCAN+rVV10 single point of a slab in our DFT code, 4 runs (96 to 112 atoms): 97 to 271 s each on 16 vCPUs (Intel Xeon)."]}